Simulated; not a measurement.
{"formula": "Y3Mg3PdGe2", "space_group": "P-62m", "property": "Bader charges", "method": {"name": "r²SCAN, with Bader's analysis of the density", "program": "our DFT code", "known_error": "In our tests on over 100 crystals, our DFT code's and VASP's mean charges of an element differed by 0.01 e in the median, and by about 0.3 e at most, in perchlorates, where our DFT code's match a calculation with all the electrons."}, "notes": ["A Bader charge is not an oxidation state: in a salt it's usually smaller, and in an alloy it also counts how the atoms share the space.", "Our own script averages the atoms' charges, and gives any maximum of the density on a bond between two like atoms of a non-metal or metalloid to those atoms.", "Electrons between the atoms, as in an electride, count as an atom's unless the density has a maximum there."], "values": {"mean_charges_e": {"Y": 1.58, "Mg": 1.43, "Pd": -3.82, "Ge": -2.6}, "mean_basin_volumes_Å3": {"Y": 17.3, "Mg": 7.4, "Pd": 46.7, "Ge": 37.4}}, "structure": {"cell": {"a": 7.285, "c": 4.258}, "sites": [["Y", "3f", 0.4168, 0, 0], ["Mg", "3g", 0.7596, 0, 0.5], ["Pd", "1a", 0, 0, 0], ["Ge", "2d", "1/3", "2/3", 0.5]], "relaxed_in": "r²SCAN", "starting_structure": "a guess, made by putting other elements into another crystal's structure, and relaxing or resizing it with learned potentials"}, "ground_state": {"method": "r²SCAN", "program": "our DFT code", "energy_above_hull_meV_per_atom": 0, "magnetic_order": "none"}, "run_times": {"this_property": ["Our DFT code, r²SCAN single point with Bader charges (9 atoms, 588 k-points): 24 s on 4 vCPUs (AMD EPYC)."]}}